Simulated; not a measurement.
{"property": "nucleation of a metal on a surface: a small cluster, flat against heaped", "metal": "In", "atoms": 2, "substrate": "bare ZrN(100)", "series": ["In clusters on bare ZrN(100), by the number of atoms", "Clusters of 2 atoms on bare ZrN(100), by the metal", "Clusters of 2 In atoms, by the substrate"], "slab": "The slab was cut from the bulk crystal, with 4 atomic layers. The lowest 2 are held at the bulk's places. Its cell has 104 atoms. ", "method": "Plane-wave PAW DFT, with a dipole correction, a 3×3 k-mesh and 0.15 eV of Gaussian smearing, from which the energies are extrapolated to none. r²SCAN+rVV10 (cutoff 510 eV) chose the structures. RPBE (510 eV) and PBEsol (510 eV) relaxed those again wherever they give a value, with no wider search. All are on r²SCAN+rVV10's lattice. In the DFT code each final energy had a search for lower electronic states with collinear spins, which doesn't try every magnetic order. There is no spin–orbit, zero-point or thermal term, and no vibrations were calculated. The free atom is in each method's lowest state, which needn't be the real atom's.", "search": "The learned potentials PET-MAD-S v1.6.0 and PET-OMat-S v1.0.0 (with D3) and a third one relaxed 350 random, grown and altered starts, and any that split or came within 4.3 Å of its periodic image was dropped. r²SCAN+rVV10 at 450 eV on a 2×2 k-mesh shifted off Γ began to relax 4 of their low structures, and went on with 1, of which 1 had the full settings. A potential also chose some of the relaxations' steps, but every structure here ends on DFT's own forces (at most 0.06 eV/Å, or 0.08 in the other relaxed methods).", "definitions": "A cluster is heaped if an atom sits on top of others, or stands over 1.2 Å above one and clearly further from the slab, so an upright one counts. Any other is called flat, and can be tilted, puckered or even three-dimensional. Either may be a saddle. One under which a bond of the slab has parted counts apart, as reacted. Reactions, alloying and defects weren't searched for. But for their difference, the energies are of the lower of flat and heaped, and a positive binding is a gain.", "known_errors": "This method missed our own marks against measurements. In r²SCAN+rVV10, dimers' binding on metals had a median error of 47% (0.09 eV; always guessing the measured median gives 34%), too strong in 6 of 14, with the right sign in 10 of 11 changes over 0.1 eV. Lone atoms' binding, nearly all on metals, had a median error of 26% (0.53 eV; always guessing the measured median gives 15%), too strong in 21 of 26, with the right sign in 48 of 62 changes over 0.1 eV. Whether the flat cluster of six is the lower gave the observed wetting in 50 of 59 pairs, and wrongly said 'wets' in 9 and 'does not wet' in 0, while guessing that metals alone are wetted gets 50. No nitride, silica or passivated face was among these. A search of twice the effort from another seed, on 25 random pairs of this sort, ended over 0.1 eV lower for 8 of 129 structures and as much higher for 1 (by at most 1.2 eV, or 11% of that one's binding against free atoms). It found 6 forms that the first hadn't, and missed 3. With a denser mesh (and a metal one layer thicker) or a wider sheet, the binding per atom of 12 clusters of four against free atoms moved by at most 0.09 eV (2%). Heaped less flat moved by at most 0.11 eV (10% of its mean size), but for one case whose new search missed the lowest heap, by 2.0 eV.", "energies_eV": {"binding per atom, against lone adatoms": {"r²SCAN+rVV10": 0.26, "RPBE": 0.29, "PBEsol": 0.32}, "binding of the last atom, against a lone adatom": {"r²SCAN+rVV10": 0.52, "RPBE": 0.57, "PBEsol": 0.65}, "binding per atom, against free atoms": {"r²SCAN+rVV10": 2.85, "RPBE": 1.89, "PBEsol": 2.69}}, "agreement_on_the_sign": {"binding per atom, against lone adatoms": "all 3 methods agree"}, "forms_not_found": {"heaped": "The potentials' search gave no heaped structure, so DFT tried none."}, "structures_in_r²SCAN+rVV10": {"surface_cell_ang": [[11.67, 0.0], [0.0, 11.67]], "flat": {"shape": "a line", "raised_atoms": 0, "distances_between_neighbours_ang": [3.11], "each_atom's_nearest_in_the_slab_ang": ["N 2.37", "N 2.37"], "heights_over_the_clean_slab's_highest_atom_but_H_ang": [2.21, 2.21], "largest_move_of_a_slab_atom_but_H_ang": 0.16, "bader_charge_e": -0.66, "atoms'_Hirshfeld_moments_muB": [0.0, 0.0], "moment_of_the_cell_muB": 0.0, "work_function_eV": 3.34, "binding_within_the_cluster_lifted_off_and_frozen_eV": 1.41, "binding_of_that_frozen_cluster_to_the_slab_eV": 4.3, "distance_to_its_periodic_image_ang": 9.2, "atoms_from_its_middle_ang": ["In -0.86 -1.29 0.00", "In 0.86 1.29 0.00"], "nearest_slab_atoms_ang": ["N 0.88 1.33 -2.37", "N -0.88 -1.33 -2.37", "Zr -1.40 0.94 -2.26", "Zr 1.40 -0.94 -2.26", "Zr -3.16 -1.79 -2.27", "Zr 3.16 1.79 -2.27", "Zr -0.44 -3.61 -2.27", "Zr 0.44 3.62 -2.27"]}}, "lone_adatom": {"binding_against_the_free_atom_eV": {"r²SCAN+rVV10": 2.6, "RPBE": 1.61, "PBEsol": 2.36}, "in_r²SCAN+rVV10": {"each_atom's_nearest_in_the_slab_ang": ["N 2.32"], "heights_over_the_clean_slab's_highest_atom_but_H_ang": [2.15], "largest_move_of_a_slab_atom_but_H_ang": 0.17, "bader_charge_e": -0.47, "atoms'_Hirshfeld_moments_muB": [0.0], "moment_of_the_cell_muB": 0.0, "work_function_eV": 3.06}}, "free_atom's_unpaired_electrons": {"r²SCAN+rVV10": 1.0, "RPBE": 1.0, "PBEsol": 1.0}, "clean_slab_in_r²SCAN+rVV10": {"work_function_eV": 2.29}, "run_times": ["relaxations with a learned potential, and not DFT, 3 runs (105 to 106 atoms): 5 to 7 s each on one shared H100.", "search for a cluster's structures on the learned potential PET-MAD-S v1.6.0, 2 runs (105 to 106 atoms): 258 to 398 s each on 8 vCPUs (AMD EPYC).", "search for a cluster's structures on the learned potential PET-OMat-S v1.0.0, 2 runs (105 to 106 atoms): 208 to 550 s each on 8 vCPUs (AMD EPYC).", "r²SCAN+rVV10 points of a first look at a cluster, in the DFT code, 2 runs (105 to 106 atoms): 109 to 182 s each on 8 vCPUs (AMD EPYC 9755).", "r²SCAN+rVV10 points of a first look at a cluster (first steps chosen on PET-MAD-S v1.6.0, corrected to them), in the DFT code, 2 runs (105 to 106 atoms): 154 to 328 s each on 8 vCPUs (AMD EPYC 9755, Intel Xeon).", "r²SCAN+rVV10 points of a first look at a cluster (first steps chosen on PET-OMat-S v1.0.0, corrected to them), in the DFT code, 6 runs (105 to 106 atoms): 109 to 371 s each on 8 vCPUs (AMD EPYC, AMD EPYC 9755, Intel Xeon).", "r²SCAN+rVV10 points that relax a cluster, with the search for lower states (first steps chosen on PET-OMat-S v1.0.0, corrected to them), in the DFT code, 2 runs (105 to 106 atoms): 641 to 1,088 s each on 32 vCPUs (AMD EPYC).", "RPBE points that relax a cluster, with the search for lower states (first steps chosen on PET-OMat-S v1.0.0, corrected to them), in the DFT code, 2 runs (105 to 106 atoms): 270 to 397 s each on 32 vCPUs (AMD EPYC).", "PBEsol points that relax a cluster, with the search for lower states (first steps chosen on PET-OMat-S v1.0.0, corrected to them), in the DFT code, 2 runs (105 to 106 atoms): 273 to 343 s each on 32 vCPUs (AMD EPYC).", "r²SCAN+rVV10 single points of a cluster lifted off its slab, with the search for lower states, in the DFT code (2 atoms): 115 s on 8 vCPUs (Intel Xeon).", "r²SCAN+rVV10 relaxation of a clean slab (104 atoms): 687 s on 16 vCPUs (AMD EPYC).", "test of whether clusters break a slab's bonds, on the learned potential PET-MAD-S v1.6.0 (108 atoms): 88 s on 4 vCPUs (Intel Xeon).", "test of whether clusters break a slab's bonds, on the learned potential PET-OMat-S v1.0.0 (108 atoms): 71 s on 4 vCPUs (Intel Xeon).", "drawing of a cluster's random starts, 14 runs (105 to 110 atoms): 2 to 5 s each on 4 vCPUs (AMD EPYC, Intel Xeon).", "r²SCAN+rVV10 points that relax a cluster (first steps chosen on PET-OMat-S v1.0.0, corrected to them), in the DFT code, 2 runs (105 atoms): 204 to 227 s each on 8 vCPUs (AMD EPYC).", "RPBE relaxation of a clean slab, 2 runs (104 atoms): 42 to 784 s each on 16 vCPUs (AMD EPYC).", "PBEsol relaxation of a clean slab, 2 runs (104 atoms): 45 to 915 s each on 16 vCPUs (AMD EPYC).", "r²SCAN+rVV10 single point of a clean slab, with the search for lower states, in the DFT code (104 atoms): 641 s on 16 vCPUs (AMD EPYC).", "r²SCAN+rVV10 states of a free atom in the DFT code (1 atoms): 201 s on 8 vCPUs (AMD EPYC).", "RPBE single point of a clean slab, with the search for lower states, in the DFT code (104 atoms): 380 s on 16 vCPUs (AMD EPYC).", "RPBE states of a free atom in the DFT code (1 atoms): 85 s on 8 vCPUs (Intel Xeon).", "PBEsol single point of a clean slab, with the search for lower states, in the DFT code (104 atoms): 379 s on 16 vCPUs (AMD EPYC).", "PBEsol states of a free atom in the DFT code (1 atoms): 118 s on 8 vCPUs (AMD EPYC)."]}